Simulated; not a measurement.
{"formula": "Fr2O2", "space_group": "Immm", "property": "effective masses", "method": {"name": "r²SCAN+rVV10 without spin–orbit coupling or phonons, as the bare bands' conductivity masses, averaged over each edge's carriers at 300 K", "program": "The DFT code and BoltzTraP2 26.3.1", "known_error": "In our tests against HSE06 with spin–orbit coupling, r²SCAN's mean masses were 8% off for the electrons of 12 semiconductors and 13% off for the holes of nine, which were mostly too light."}, "notes": ["A carrier's mass is the harmonic mean over directions.", "The distance to the next band is the least at one k-point, among the states within 0.1 eV of the edge.", "The remaining notes are on the crystal's structure and ground state.", "Nearly all the compounds of Fr from which the hull is built are copies of like elements' compounds, so a missing competing phase is likelier than usual.", "The gap in r²SCAN+rVV10 is typically 20 to 30% too narrow, by our tests."], "values": {"electron_mass_mₑ": 0.53, "electron_masses_by_direction_mₑ": {"along a": 0.35, "along c": 0.45, "along b": 2.0}, "electron_density_of_states_mass_mₑ": 0.87, "effective_density_of_conduction_states_at_300_K_per_cm3": 2e+19, "conduction_bottom_at": "Γ", "distance_to_the_next_conduction_band_eV": 0.83, "hole_mass_mₑ": 1.6, "hole_masses_by_direction_mₑ": {"along c": 1.1, "along b": 1.5, "along a": 2.9}, "hole_density_of_states_mass_mₑ": 1.6, "effective_density_of_valence_states_at_300_K_per_cm3": 5.2e+19, "valence_top_at": "Γ", "distance_to_the_next_valence_band_eV": 0.57}, "structure": {"cell": {"a": 4.308, "b": 6.609, "c": 7.72}, "sites": [["Fr", "4i", 0, 0, 0.2516], ["O", "4g", 0, 0.3864, 0]], "relaxed_in": "r²SCAN+rVV10", "starting_structure": "a guess, made by putting other elements into another crystal's structure, with its cell estimated from like compounds, by learned potentials and a fit to DFT's volumes"}, "ground_state": {"method": "r²SCAN+rVV10", "program": "dft", "energy_above_hull_meV_per_atom": 0, "magnetic_order": "none"}, "run_times": {"this_property": ["r²SCAN+rVV10 single point with band energies, 7 runs (4 atoms, 96 k-points): from 10 s (bands at 113 k-points) to 20 s (bands at 320 k-points) on 4 vCPUs (Intel Xeon), summing to 1.8 min.", "BoltzTraP2, band interpolation and Boltzmann transport (4 atoms, 2 bands, 386 irreducible k-points): 31 s on 4 vCPUs (Intel Xeon).", "Together these used 9.1 vCPU-minutes."]}}